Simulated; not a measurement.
{"formula": "AgPd2(PO4)2", "space_group": "Fddd", "property": "orbital make-up of the electronic states", "method": {"name": "r²SCAN, with Löwdin's projections of the states", "program": "our DFT code", "known_error": "In our tests on 61 crystals, our DFT code and VASP agreed within 0.05 eV on a centre and 1 point on a share nine times in ten, but another choice of orbitals often changes a share by 10 to 60% of itself, and typically moves a centre by 0.1 eV, or by 0.3 for an early metal's d and 0.7 for a metal's p."}, "notes": ["Our DFT code projects the states on free atoms' orbitals, made orthogonal by Löwdin's method, and our own script averages over energy, so counts and shares are approximate.", "A shell's centre is the mean energy of the middle 80% of its filled states, over all its element's atoms, and its marks are the means around their 10% and 90% points. Its count includes its share of the bonds, so a formally empty shell has one too.", "What a shell has below the lowest energy that is counted, as in the 2s bands of N, O and F, is left out, so its count can be short.", "Energies are from the Fermi level, and states are counted down to −12 eV. A shell may have gaps between its marks, so its centre is a mean and needn't be a level. Weight in a distant band can pull a mark far out, and the centre too.", "Densities of states are of both spins, and are converged to about 5%, except beside narrow peaks and in dips. Those at the Fermi level are averaged over about 0.1 eV, so beside a steep edge they take in its tail.", "The rest of the states lies in shells that aren't named, such as most elements' outer s, or in no orbital, as between the atoms. Most metals' empty p shells aren't projected on, so their neighbours' counts and shares take in part of that weight.", "The remaining notes are on the crystal's structure and ground state.", "Without a U, r²SCAN can turn an insulating oxide or halide with moments into a metal.", "r²SCAN can give a metal moments that are too large, or that the real one lacks, and can choose the wrong order."], "values": {"filled_shells": {"Ag 4d": {"electrons_per_atom": 9.6, "centre_eV": -2.2, "lower_mark_eV": -4.4, "upper_mark_eV": -0.9}, "Pd 4d": {"electrons_per_atom": 8.4, "centre_eV": -2.15, "lower_mark_eV": -6.0, "upper_mark_eV": -0.6}, "P 3p": {"electrons_per_atom": 1.1, "centre_eV": -6.41, "lower_mark_eV": -7.7, "upper_mark_eV": -2.7}, "O 2p": {"electrons_per_atom": 5.0, "centre_eV": -4.29, "lower_mark_eV": -7.7, "upper_mark_eV": -1.2}}, "states_at_the_fermi_level_per_eV_per_atom": 0.37, "mean_states_per_eV_per_atom_in_ranges_from_the_fermi_level": {"−1.5 to 0 eV": 0.85, "−0.3 to 0 eV": 0.24, "0 to 0.3 eV": 0.26, "0 to 1.5 eV": 0.079}, "shares_at_the_fermi_level_percent": {"Ag 4d": 39, "O 2p": 31, "Pd 4d": 25, "P 3p": 1, "the rest": 5}, "states_at_the_fermi_level_per_eV_per_atom_of_its_element": {"Ag 4d": 1.87, "Pd 4d": 0.59, "P 3p": 0.013, "O 2p": 0.19}}, "structure": {"origin_choice": 2, "cell": {"a": 6.929, "b": 11.041, "c": 16.104}, "sites": [["Ag", "8a", 0.125, 0.125, 0.125], ["Pd", "16d", 0.5, 0.5, 0.5], ["P", "16g", 0.125, 0.125, 0.3321], ["O", "32h", 0.0558, 0.3714, 0.2229], ["O", "32h", 0.1238, 0.0089, 0.3869]], "relaxed_in": "r²SCAN", "starting_structure": "a guess, made by putting other elements into another crystal's structure, and relaxing or resizing it with learned potentials"}, "ground_state": {"method": "r²SCAN", "program": "our DFT code", "energy_above_hull_meV_per_atom": 0, "magnetic_order": "ferromagnetic"}, "notes_on_the_results": {"notes": ["Within 1.5 eV of the Fermi level the density of states, per eV and atom and averaged over about 0.1 eV, is highest (1.43) at −1.20 eV. It stays above half of that from −1.58 to −0.48 eV, which reaches beyond those 1.5 eV. Unaveraged, it is under 0.002, as in a gap or a very light band, from about +0.28 to +1.13 eV.", "The remaining notes are on the crystal's structure and ground state.", "The ground state's Fermi level lies about 0.3 eV below a gap of about 0.8 eV, with 2 holes between them for every 26 atoms."]}, "run_times": {"this_property": ["Our DFT code, r²SCAN single point with density of states (26 atoms, 7×7×7 k-mesh, 12×12×12 k-mesh for the density of states, spin-polarised): 3.0 min on 16 vCPUs (AMD EPYC)."]}}